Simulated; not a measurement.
{"material": "Cc Cu₂SnS₃(010) on Pm-3m KHgF₃(110)", "family": "junctions of semiconductors and insulators", "design": {"substrate": "KHgF3", "film": "Cu2SnS3", "fit": 1}, "method": "One abrupt interface between two stoichiometric slabs in vacuum, at 0 K, with the film strained to the substrate. Indices are on the axes of each space group's standard setting. Each crystal was relaxed beforehand in r²SCAN+rVV10 in VASP. The learned potential PET-MAD ranked its faces and endings, and with D3 chose the arrangement, and but for magnetic metals and some other magnets set the film's thinning and inner displacements and each slab's far face, which DFT holds as they are. r²SCAN+rVV10 in our DFT code (PAW, 480 eV, dipole correction) relaxed up to 6 Å on each side of the interface, and the same atoms of each slab alone, for up to three pairs of endings. The values are those of the pair with the highest work of separation less the cost of its two cuts, which is the potential's less what the bare slabs gain in DFT. Band edges are those of the unstrained bulk crystals in HSE06, plus any spin–orbit shift from r²SCAN in VASP, lined up by the atoms' potentials in each slab's middle, and followed to the interface along any field there.", "check_against_measurements": {"summary": "The valence offsets were compared with published measurements on 103 pairs, whatever face was measured, and the conduction offsets on 40, many of them derived from measured gaps. They were 0.91 and 0.93 eV off (root mean square). Half of the valence offsets were within 0.38 eV, but 19 missed by over 1 eV, and the worst by 3.9 eV. Sorted afterwards, those with a face that is said to be made neutral by a partly filled plane, or with a warning of a field, did no better than predicting no change, and those with a gap of over 6 eV were about 1.2 eV off. The work and the dipole are unchecked. About a fifth of the library was added after this comparison: most of its magnets, ordered alloys and semimetals, every crystal of over 24 atoms, and those with Pr, Nd or a noble gas.", "properties": {"valence offset": {"bar": "missed, with a mean error in a change of 0.92 eV, against a bar of 0.35 and 1.76 for predicting no change", "least_change_taken_as_resolved": "0.95 eV"}, "conduction offset": {"bar": "missed, with a mean error in a change of 0.70 eV, against a bar of 0.35 and 1.42 for predicting no change", "least_change_taken_as_resolved": "0.95 eV"}}}, "known_limit": "Our DFT code often warns that a k-mesh, which is shifted off Γ, lacks the crystal's symmetry. For 107 bulk crystals with that warning, the HSE06 gaps were within 0.1 eV of VASP's. Its effect on the slabs is untested.", "warnings": ["Nothing tests how far the two crystals would react in time, or whether this interface could be grown. Other faces, endings or oxygen contents can give very different values."], "caution": "Some of these results are doubtful; see the notes after them.", "substrate": {"formula": "KHgF3", "space_group": "Pm-3m", "lattice_lengths_A": [4.51, 4.51, 4.51], "face": "(110)", "cells_in_the_ending": 1, "outer_planes_before_relaxing": "F, KHgF at 1.6 Å (the cut goes through a plane of F₂, and leaves it partly filled, with F)", "on_the_relaxed_bare_face": "each element's outermost atom lies at a depth of 0.0 Å for F, 0.6 Å for Hg and 1.2 Å for K", "hse06_gap_eV": 2.17, "r2scan_rvv10_gap_without_spin_orbit_coupling_eV": 1.03, "spin_orbit_coupling_included": true, "bare_ionisation_energy_eV": 6.75, "bare_electron_affinity_eV": 4.58}, "film": {"formula": "Cu2SnS3", "space_group": "Cc", "lattice_lengths_A": [6.613, 11.466, 6.634], "face": "(010)", "cells_in_the_ending": 1, "outer_planes_before_relaxing": "CuSnS₂, Cu₂S₂ at 1.9 Å", "on_the_relaxed_bare_face": "each element's outermost atom lies at a depth of 0.0 Å for S, 0.7 Å for Cu and 0.7 Å for Sn", "note": "The lattice lengths are the unstrained crystal's, and the bare levels the strained film's.", "hse06_gap_eV": 0.6, "r2scan_rvv10_gap_without_spin_orbit_coupling_eV": 0.04, "spin_orbit_coupling_included": true, "bare_ionisation_energy_eV": 5.58, "bare_electron_affinity_eV": 4.98}, "fit": "2 cells of Cu₂SnS₃(010) on 3 of KHgF₃(110), with [101] along [1-11], in 86.3 Å² and 201 atoms; the film is strained by +2.4% and +2.0% in the plane and −1.8% along its normal", "values": {"valence_offset_eV": 1.07, "conduction_offset_eV": -0.5, "work_of_separation_J_per_m2": 1.03, "shortest_distance_across_A": 1.98, "interface_dipole_eV": -0.1, "alignment": "straddling (type I), with the lower conduction edge in Cu₂SnS₃ and the higher valence edge in Cu₂SnS₃"}, "standard_errors": {}, "definitions": {"valence_offset_eV": "The film's valence edge less the substrate's.", "conduction_offset_eV": "The film's conduction edge less the substrate's.", "work_of_separation_J_per_m2": "The energy to part the interface into two relaxed slabs, with the film still strained.", "shortest_distance_across_A": "The shortest distance between an atom of the substrate and one of the film.", "interface_dipole_eV": "How far joining raises the film's levels against the substrate's, from where a common vacuum level puts them."}, "search": ["the learned potential PET-MAD, with D3's dispersion, relaxed 64 placings of 2 pairs of endings, and has a work of separation of 1.06 J/m² for this one", "KHgF₃ ends, before relaxing and in one cell of its face, in F, KHgF at 1.6 Å (the cut goes through a plane of F₂, and leaves it partly filled, with F)", "Cu₂SnS₃ ends, before relaxing and in one cell of its face, in CuSnS₂, Cu₂S₂ at 1.9 Å"], "other_endings": ["in the same DFT with Cu₂SnS₃ ending in CuS, CuSnS₂ at 2.0 Å (the cut goes through a plane of Cu₂S₂, and leaves it partly filled, with CuS), which ranks 0.15 J/m² behind: valence offset +1.49 eV, conduction offset −0.08 eV, dipole +0.54 eV and work of separation 0.87 J/m², with a bare ionisation energy of 5.80 eV for Cu₂SnS₃ and Cu–F nearest across (its joined cell's furthest atom, of F, moved 2.47 Å; less sure, for charge in r²SCAN's own bands, a rearranged joined cell, a rearranged bare slab, the start of a reaction or of mixing and a slab that may have changed form)"], "bonding": "shortest distance across 1.98 Å (Sn–F, the film's atom first); contacts within 1.17 times their covalent radii and 0.7 Å of both atoms' shortest: Sn–F 3.5 per nm² at 1.98–2.05 Å, Cu–F 1.2 per nm² at 2.15 Å, S–Hg 2.3 per nm² at 2.43–2.75 Å, Cu–Hg 1.2 per nm² at 2.54 Å, S–K 2.3 per nm² at 3.15–3.22 Å", "structure": {"cell_A": [[4.51, 6.378, 0.0], [-9.02, 6.378, 0.0], [0.0, 0.0, 57.6]], "symbols": "F K Hg F F F K Hg F F F K Hg F F F K Hg F F F K Hg F F F K Hg F F F K Hg F F F K Hg F F F K Hg F F F K Hg F F F K Hg F F F K Hg F F F K Hg F F F K Hg F F F K Hg F F F K Hg F F F K Hg F F F K Hg F F F K Hg F F F K Hg F F F K Hg F F Cu S S Sn S Cu Cu S Sn S S Cu Cu S S Sn S Cu Cu S Sn S S Cu Cu S S Sn S Cu Cu S Sn S S Cu Cu S S Sn S Cu Cu S Sn S S Cu Cu S S Sn S Cu Cu S Sn S S Cu Cu S S Sn S Cu Cu S Sn S S Cu Cu S S Sn S Cu Cu S Sn S S Cu Cu S S Sn S Cu Cu S Sn S S Cu", "substrate_atoms": 105, "positions_from_the_learned_potential_A": [[-2.28, 10.89, 7.29], [-4.53, 5.49, 8.52], [-2.28, 9.13, 8.37], [-4.54, 9.17, 9.07], [-2.28, 7.1, 8.99], [-2.3, 10.78, 10.19], [-4.53, 9.66, 11.64], [-2.27, 6.4, 11.24], [-4.52, 6.52, 11.48], [-2.26, 11.16, 12.89], [-2.26, 7.97, 12.89], [-4.51, 6.38, 14.49], [-2.26, 9.57, 14.49], [-4.51, 9.57, 14.49], [-2.26, 7.97, 16.08], [-2.26, 11.16, 16.08], [-4.51, 9.57, 17.68], [-2.26, 6.38, 17.68], [-4.51, 6.38, 17.68], [-6.77, 4.78, 19.27], [-2.26, 7.97, 19.27], [-4.51, 6.38, 20.87], [-2.26, 9.57, 20.87], [-4.51, 9.57, 20.87], [-2.26, 7.97, 22.46], [-2.26, 11.16, 22.46], [-4.49, 9.66, 23.9], [-2.26, 6.42, 24.02], [-4.5, 5.96, 23.85], [-2.88, 11.13, 25.67], [-2.59, 8.14, 25.75], [-4.31, 6.18, 26.52], [-2.17, 9.74, 27.27], [-4.88, 9.83, 28.05], [-6.92, 6.52, 28.14], [2.23, 4.52, 7.29], [-4.53, 11.86, 8.52], [-6.79, 9.13, 8.37], [-0.03, 2.79, 9.07], [-6.79, 7.1, 8.99], [2.21, 4.4, 10.19], [-0.02, 3.28, 11.64], [-6.78, 6.4, 11.24], [-0.01, 0.14, 11.48], [2.26, 4.78, 12.89], [-6.77, 7.97, 12.89], [0.0, 0.0, 14.49], [-6.77, 9.57, 14.49], [0.0, 3.19, 14.49], [-6.77, 7.97, 16.08], [2.26, 4.78, 16.08], [-0.0, 3.19, 17.68], [-6.77, 6.38, 17.68], [0.0, 0.0, 17.68], [2.26, 4.78, 19.27], [-6.77, 7.97, 19.27], [0.0, 0.0, 20.87], [2.26, 3.19, 20.87], [-0.0, 3.19, 20.87], [-6.77, 7.97, 22.46], [2.26, 4.78, 22.46], [-0.16, 2.93, 23.8], [-6.76, 6.41, 24.13], [0.05, 0.16, 23.75], [2.75, 4.56, 25.39], [-5.9, 7.94, 25.55], [4.2, 6.23, 26.83], [2.16, 3.09, 27.2], [0.33, 2.41, 26.33], [1.37, 5.69, 27.54], [-2.28, 4.52, 7.29], [-0.02, 5.49, 8.52], [-2.28, 2.75, 8.37], [-0.03, 9.17, 9.07], [2.23, 7.1, 8.99], [-2.3, 4.4, 10.19], [-4.53, 3.28, 11.64], [2.24, 6.4, 11.24], [-0.01, 6.52, 11.48], [-2.26, 4.78, 12.89], [2.26, 7.97, 12.89], [-0.0, 6.38, 14.49], [-2.26, 3.19, 14.49], [0.0, 9.57, 14.49], [-2.26, 1.59, 16.08], [-2.26, 4.78, 16.08], [-0.0, 9.57, 17.68], [2.26, 6.38, 17.68], [-0.0, 6.38, 17.68], [-2.26, 4.78, 19.27], [-2.26, 1.59, 19.27], [-0.0, 6.38, 20.87], [-2.26, 3.19, 20.87], [-0.0, 9.57, 20.87], [-2.26, 1.59, 22.46], [-2.26, 4.78, 22.46], [-4.4, 3.24, 23.62], [2.25, 6.32, 24.08], [-0.0, 6.71, 23.67], [-1.86, 5.13, 25.79], [-2.26, 1.75, 25.45], [-0.09, 7.28, 26.2], [-2.02, 3.31, 27.32], [-4.56, 3.55, 26.34], [-0.7, 6.97, 28.58], [-6.99, 8.99, 49.62], [-5.07, 9.93, 50.25], [-7.24, 6.88, 50.31], [-4.71, 12.19, 49.55], [-1.81, 10.06, 48.41], [-1.7, 2.8, 48.39], [0.45, 6.01, 48.38], [2.63, 6.88, 48.21], [1.63, 2.72, 46.55], [-5.05, 10.07, 46.49], [-7.35, 6.67, 46.42], [3.95, 6.04, 46.51], [0.59, 6.02, 44.57], [2.81, 6.66, 44.53], [-1.65, 10.06, 44.47], [-1.72, 2.71, 44.45], [-7.41, 6.83, 42.8], [4.0, 5.94, 42.7], [-0.52, 9.13, 42.65], [-5.15, 10.02, 42.56], [-6.24, 5.9, 40.91], [2.86, 6.87, 40.88], [-1.7, 9.85, 40.82], [-3.92, 9.22, 40.78], [1.72, 2.83, 38.94], [-5.09, 9.85, 38.9], [-7.28, 6.87, 38.84], [3.92, 5.9, 38.81], [-1.77, 10.02, 37.16], [-1.64, 2.75, 37.07], [0.61, 5.94, 37.02], [2.74, 6.83, 36.93], [1.66, 2.71, 35.28], [-5.03, 10.06, 35.25], [-7.34, 6.66, 35.18], [3.97, 6.03, 35.15], [0.58, 6.03, 33.31], [2.78, 6.69, 33.35], [-1.62, 10.06, 33.18], [-1.76, 2.73, 33.13], [-7.41, 6.88, 31.63], [3.98, 6.04, 31.52], [-0.42, 9.02, 31.36], [-5.23, 10.14, 31.39], [-6.08, 5.98, 29.85], [2.98, 6.96, 29.73], [-1.86, 9.91, 29.68], [-4.0, 9.02, 29.87], [-0.23, 8.99, 49.62], [-2.81, 3.55, 50.25], [-0.47, 6.88, 50.31], [-2.46, 5.81, 49.55], [0.45, 3.68, 48.41], [-3.95, 9.17, 48.39], [-6.31, 6.01, 48.38], [-4.13, 6.88, 48.21], [-0.62, 9.1, 46.55], [-2.79, 3.69, 46.49], [-0.59, 6.67, 46.42], [-2.82, 6.04, 46.51], [-6.18, 6.02, 44.57], [-3.96, 6.66, 44.53], [0.61, 3.69, 44.47], [-3.98, 9.09, 44.45], [-0.64, 6.83, 42.8], [-2.77, 5.94, 42.7], [1.74, 2.75, 42.65], [-2.9, 3.64, 42.56], [0.53, 5.9, 40.91], [-3.9, 6.87, 40.88], [0.55, 3.47, 40.82], [-1.67, 2.84, 40.78], [-0.54, 9.21, 38.94], [-2.83, 3.47, 38.9], [-0.52, 6.87, 38.84], [-2.85, 5.9, 38.81], [0.49, 3.64, 37.16], [-3.9, 9.13, 37.07], [-6.15, 5.94, 37.02], [-4.02, 6.83, 36.93], [-0.6, 9.09, 35.28], [-2.77, 3.69, 35.25], [-0.57, 6.66, 35.18], [-2.8, 6.03, 35.15], [-6.12, 6.02, 33.33], [-3.92, 6.66, 33.28], [0.58, 3.7, 33.25], [-3.98, 9.08, 33.15], [-0.54, 6.76, 31.51], [-2.68, 6.02, 31.39], [1.72, 2.8, 31.41], [-2.91, 3.73, 31.25], [0.78, 6.0, 29.48], [-3.86, 6.81, 29.59], [0.66, 3.54, 29.56], [-1.44, 2.81, 29.75]], "relaxed_positions_A": [[-2.28, 10.89, 7.29], [-4.53, 5.49, 8.52], [-2.28, 9.13, 8.37], [-4.54, 9.17, 9.07], [-2.28, 7.1, 8.99], [-2.3, 10.78, 10.19], [-4.53, 9.66, 11.64], [-2.27, 6.4, 11.24], [-4.52, 6.52, 11.48], [-2.26, 11.16, 12.89], [-2.26, 7.97, 12.89], [-4.51, 6.38, 14.49], [-2.26, 9.57, 14.49], [-4.51, 9.57, 14.49], [-2.26, 7.97, 16.08], [-2.26, 11.16, 16.08], [-4.51, 9.57, 17.68], [-2.26, 6.38, 17.68], [-4.51, 6.38, 17.68], [-6.77, 4.78, 19.27], [-2.26, 7.97, 19.27], [-4.51, 6.38, 20.87], [-2.26, 9.57, 20.87], [-4.51, 9.57, 20.87], [-2.26, 7.97, 22.46], [-2.26, 11.16, 22.46], [-4.49, 9.63, 23.91], [-2.25, 6.42, 24.02], [-4.49, 5.99, 23.84], [-2.85, 11.1, 25.61], [-2.58, 8.16, 25.7], [-4.3, 6.2, 26.52], [-2.18, 9.75, 27.26], [-4.82, 9.83, 27.96], [-6.91, 6.53, 28.14], [2.23, 4.52, 7.29], [-4.53, 11.86, 8.52], [-6.79, 9.13, 8.37], [-0.03, 2.79, 9.07], [-6.79, 7.1, 8.99], [2.21, 4.4, 10.19], [-0.02, 3.28, 11.64], [-6.78, 6.4, 11.24], [-0.01, 0.14, 11.48], [2.26, 4.78, 12.89], [-6.77, 7.97, 12.89], [0.0, 0.0, 14.49], [-6.77, 9.57, 14.49], [0.0, 3.19, 14.49], [-6.77, 7.97, 16.08], [2.26, 4.78, 16.08], [0.0, 3.19, 17.68], [-6.77, 6.38, 17.68], [0.0, 0.0, 17.68], [2.26, 4.78, 19.27], [-6.77, 7.97, 19.27], [0.0, 0.0, 20.87], [2.26, 3.19, 20.87], [0.0, 3.19, 20.87], [-6.77, 7.97, 22.46], [2.26, 4.78, 22.46], [-0.13, 2.93, 23.76], [-6.76, 6.41, 24.12], [0.04, 0.17, 23.77], [2.76, 4.55, 25.38], [-5.96, 7.95, 25.58], [4.27, 6.21, 26.77], [2.13, 3.12, 27.19], [0.27, 2.42, 26.28], [1.33, 5.69, 27.5], [-2.28, 4.52, 7.29], [-0.02, 5.49, 8.52], [-2.28, 2.75, 8.37], [-0.03, 9.17, 9.07], [2.23, 7.1, 8.99], [-2.3, 4.4, 10.19], [-4.53, 3.28, 11.64], [2.24, 6.4, 11.24], [-0.01, 6.52, 11.48], [-2.26, 4.78, 12.89], [2.26, 7.97, 12.89], [0.0, 6.38, 14.49], [-2.26, 3.19, 14.49], [0.0, 9.57, 14.49], [-2.26, 1.59, 16.08], [-2.26, 4.78, 16.08], [0.0, 9.57, 17.68], [2.26, 6.38, 17.68], [0.0, 6.38, 17.68], [-2.26, 4.78, 19.27], [-2.26, 1.59, 19.27], [0.0, 6.38, 20.87], [-2.26, 3.19, 20.87], [0.0, 9.57, 20.87], [-2.26, 1.59, 22.46], [-2.26, 4.78, 22.46], [-4.38, 3.26, 23.64], [2.25, 6.32, 24.07], [-0.0, 6.69, 23.66], [-1.87, 5.1, 25.78], [-2.32, 1.79, 25.37], [-0.11, 7.29, 26.18], [-1.99, 3.23, 27.26], [-4.53, 3.56, 26.35], [-0.71, 6.99, 28.54], [-7.0, 9.0, 49.6], [-5.07, 9.94, 50.23], [-7.24, 6.89, 50.29], [-4.72, 12.19, 49.53], [-1.81, 10.07, 48.39], [-1.7, 2.8, 48.37], [0.45, 6.02, 48.36], [2.63, 6.89, 48.19], [1.63, 2.72, 46.52], [-5.05, 10.07, 46.47], [-7.36, 6.68, 46.39], [3.94, 6.05, 46.48], [0.58, 6.03, 44.55], [2.8, 6.67, 44.51], [-1.65, 10.07, 44.45], [-1.73, 2.71, 44.42], [-7.41, 6.84, 42.77], [3.99, 5.95, 42.68], [-0.52, 9.14, 42.63], [-5.15, 10.03, 42.54], [-6.24, 5.9, 40.89], [2.86, 6.88, 40.86], [-1.71, 9.86, 40.79], [-3.93, 9.22, 40.75], [1.71, 2.84, 38.92], [-5.09, 9.86, 38.88], [-7.29, 6.88, 38.82], [3.91, 5.9, 38.79], [-1.77, 10.03, 37.14], [-1.65, 2.76, 37.05], [0.61, 5.95, 37.0], [2.74, 6.84, 36.9], [1.65, 2.72, 35.26], [-5.03, 10.07, 35.23], [-7.34, 6.67, 35.16], [3.97, 6.03, 35.12], [0.59, 6.03, 33.28], [2.77, 6.69, 33.32], [-1.63, 10.06, 33.15], [-1.77, 2.73, 33.13], [-7.44, 6.9, 31.59], [3.97, 6.05, 31.48], [-0.4, 9.02, 31.36], [-5.26, 10.15, 31.33], [-6.06, 5.98, 29.84], [3.01, 6.94, 29.64], [-1.85, 9.92, 29.66], [-4.0, 9.07, 29.8], [-0.23, 9.0, 49.6], [-2.82, 3.56, 50.23], [-0.48, 6.89, 50.29], [-2.46, 5.81, 49.53], [0.44, 3.69, 48.39], [-3.96, 9.18, 48.37], [-6.32, 6.02, 48.36], [-4.14, 6.89, 48.19], [-0.63, 9.1, 46.52], [-2.8, 3.69, 46.47], [-0.59, 6.68, 46.39], [-2.82, 6.05, 46.48], [-6.18, 6.03, 44.55], [-3.96, 6.67, 44.51], [0.61, 3.69, 44.45], [-3.98, 9.09, 44.42], [-0.65, 6.84, 42.77], [-2.77, 5.95, 42.68], [1.74, 2.76, 42.63], [-2.9, 3.65, 42.54], [0.52, 5.9, 40.89], [-3.91, 6.88, 40.86], [0.55, 3.48, 40.79], [-1.67, 2.84, 40.75], [-0.54, 9.22, 38.92], [-2.83, 3.48, 38.88], [-0.52, 6.88, 38.82], [-2.85, 5.9, 38.79], [0.48, 3.65, 37.14], [-3.9, 9.14, 37.05], [-6.16, 5.95, 37.0], [-4.03, 6.84, 36.9], [-0.6, 9.09, 35.26], [-2.78, 3.69, 35.23], [-0.58, 6.67, 35.16], [-2.8, 6.03, 35.12], [-6.13, 6.02, 33.31], [-3.93, 6.66, 33.24], [0.56, 3.71, 33.22], [-3.99, 9.1, 33.11], [-0.54, 6.76, 31.47], [-2.7, 6.01, 31.37], [1.7, 2.8, 31.38], [-2.88, 3.72, 31.22], [0.76, 6.0, 29.44], [-3.85, 6.85, 29.56], [0.67, 3.53, 29.49], [-1.44, 2.79, 29.7]], "largest_force_eV_per_A": 0.025}, "notes_on_the_results": {"warnings": ["KHgF₃'s bare levels, and so the dipole, are those of its partly filled plane, and may be far from a real surface's. So may the line-up, where the crystals hardly bond.", "r²SCAN all but closes Cu₂SnS₃'s gap, so its edges are less sure.", "The joined cell has rearranged, moving an atom of F in KHgF₃ by 2.7 Å, and another search could end elsewhere.", "The crystals have begun to react or mix, and the values include that. These atoms have lost at least half of their shortest bonds to their own crystal, and are bonded to the other: 2 F of KHgF₃ (from Hg to Sn).", "Alone, the slab of KHgF₃ has rearranged, moving an atom of F by 2.5 Å. Its bare levels are that slab's, and the work is measured against it.", "In the joined cell, through much of the slab of KHgF₃, some distances between neighbours have changed by about 0.5 Å beyond any strain, so it may no longer have the structure that is named."]}, "run_times": ["structure search with the learned potential PET-MAD and D3 (201 atoms): 794 s on 16 vCPUs (Intel Xeon).", "r²SCAN+rVV10 potentials and edges of a bulk crystal in our DFT code, 2 runs (5 to 12 atoms): 4 to 27 s each on 16 vCPUs (AMD EPYC, Intel Xeon).", "HSE06 band edges of a bulk crystal in our DFT code, 2 runs (5 to 12 atoms): 11 to 27 s each on 16 vCPUs (AMD EPYC, Intel Xeon).", "r²SCAN+rVV10 relaxation of a slab in our DFT code, 5 runs (96 to 201 atoms): 90 to 725 s each on 16 vCPUs (Intel Xeon).", "r²SCAN+rVV10 single point of a slab in our DFT code, 5 runs (96 to 201 atoms): 83 to 510 s each on 16 vCPUs (Intel Xeon)."]}